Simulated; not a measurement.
{"material": "amorphous Si₅₂Al₁₉Sc₁₉Ti₁₀ oxide", "family": "silicate, aluminate and oxynitride glasses", "design": {"Al": 19, "Mg": 0, "Sr": 0, "La": 0, "Y": 0, "Sc": 19, "Ta": 0, "Ti": 10, "nitrogen": 0}, "nominal_atomic_percent": {"Si": 18.5, "Al": 6.76, "Sc": 6.76, "Ti": 3.56, "O": 64.41}, "method": "One small cell of this glass, which a learned potential quenched from the melt. r²SCAN in the DFT code relaxed the atoms without spin, in a cell whose volume the potential had set, and HSE06 was run on the result. A gap lies between a cell's highest filled and lowest empty levels at Γ, so tail and defect states count. The formation energy is from the elements' crystals and O₂ and N₂ molecules, with no correction. The quench is many orders of magnitude faster than any real melt's, and the glass has no hydrogen or pores, so a deposited film may be denser or lighter. This composition may crystallise or unmix when it is really melted.", "check_against_measurements": "None of these values has been checked against measurements.", "atoms_in_the_cell": {"Al": 5, "O": 51, "Sc": 5, "Si": 15, "Ti": 3}, "shows_crystalline_order": false, "formation_energy_ev_per_atom": -3.102, "r2scan_gap_ev": 3.191, "hse06_gap_ev": 4.519, "relaxation": {"converged": true, "steps": 8, "energy_change_ev": -0.142, "largest_force_left_ev_per_angstrom": 0.035}, "structure_from_the_learned_potential": {"cubic_cell_side_angstrom": 10.311, "positions_angstrom": {"Al": [[1.557, 1.07, 5.251], [8.695, 3.554, 4.243], [5.599, 4.31, 3.955], [4.53, 2.607, 1.502], [1.163, 4.697, 0.697]], "O": [[0.714, 9.853, 5.512], [8.379, 6.387, 9.416], [8.209, 9.918, 2.856], [8.65, 1.827, 4.317], [5.97, 7.097, 0.108], [8.257, 7.42, 1.719], [1.81, 4.067, 2.176], [0.493, 9.698, 8.306], [3.721, 8.022, 4.2], [8.278, 0.103, 7.803], [3.08, 6.44, 6.669], [10.085, 4.407, 3.802], [5.725, 8.013, 5.831], [6.243, 2.177, 1.444], [2.338, 5.392, 9.935], [1.396, 2.409, 4.245], [9.969, 2.181, 7.224], [3.179, 9.154, 7.044], [4.531, 3.083, 3.262], [7.111, 4.534, 0.631], [6.181, 8.296, 3.127], [0.683, 5.135, 6.969], [5.42, 5.985, 4.063], [3.411, 0.68, 9.026], [6.286, 0.58, 4.557], [5.649, 3.623, 5.6], [4.776, 5.691, 8.744], [8.445, 2.349, 9.327], [3.028, 0.218, 4.667], [4.323, 9.119, 0.282], [7.237, 3.92, 3.197], [8.898, 2.785, 1.502], [3.147, 3.643, 8.189], [2.18, 4.826, 4.765], [8.267, 9.741, 5.473], [4.379, 3.844, 0.276], [0.515, 3.276, 9.971], [6.882, 9.398, 0.7], [10.213, 5.843, 0.879], [1.201, 7.299, 5.277], [2.264, 1.49, 6.842], [9.191, 7.652, 6.957], [8.205, 4.394, 5.745], [7.043, 4.889, 7.799], [5.839, 8.827, 8.441], [10.069, 0.732, 0.216], [4.841, 0.813, 6.746], [1.849, 9.634, 0.322], [7.24, 2.276, 7.07], [3.56, 1.183, 1.293], [9.895, 8.368, 0.019]], "Sc": [[4.544, 7.368, 7.46], [6.517, 9.87, 6.658], [1.291, 3.245, 7.878], [9.009, 5.801, 7.364], [4.591, 1.551, 4.748]], "Si": [[1.303, 3.924, 3.692], [3.409, 0.46, 7.445], [9.2, 6.981, 0.456], [8.565, 1.712, 7.845], [7.898, 0.426, 4.221], [7.379, 8.732, 2.115], [7.344, 3.295, 1.638], [9.61, 2.261, 0.142], [1.758, 5.888, 5.918], [5.771, 8.668, 10.084], [0.41, 9.67, 9.922], [3.642, 4.624, 9.376], [3.286, 0.042, 0.218], [6.924, 3.788, 6.584], [5.295, 7.561, 4.27]], "Ti": [[6.588, 5.603, 9.617], [9.678, 9.358, 6.82], [2.431, 8.708, 5.301]]}}, "structure_relaxed_by_dft": {"cubic_cell_side_angstrom": 10.311, "positions_angstrom": {"Al": [[1.528, 1.125, 5.261], [8.685, 3.577, 4.245], [5.597, 4.298, 3.944], [4.562, 2.584, 1.48], [1.163, 4.706, 0.699]], "O": [[0.685, 9.91, 5.501], [8.371, 6.39, 9.403], [8.194, 9.943, 2.845], [8.644, 1.84, 4.318], [6.005, 7.068, 0.181], [8.282, 7.442, 1.72], [1.788, 4.052, 2.176], [0.49, 9.682, 8.268], [3.744, 8.042, 4.235], [8.28, 0.087, 7.814], [3.11, 6.319, 6.702], [10.036, 4.465, 3.764], [5.74, 7.993, 5.843], [6.279, 2.17, 1.411], [2.348, 5.39, 9.949], [1.356, 2.512, 4.341], [9.967, 2.155, 7.247], [3.162, 9.136, 6.973], [4.553, 3.046, 3.257], [7.149, 4.546, 0.645], [6.2, 8.299, 3.141], [0.653, 5.159, 6.982], [5.409, 5.978, 4.079], [3.454, 0.608, 9.006], [6.288, 0.58, 4.569], [5.664, 3.596, 5.588], [4.768, 5.707, 8.765], [8.421, 2.352, 9.337], [2.987, 0.285, 4.634], [4.316, 9.05, 0.287], [7.234, 3.911, 3.184], [8.928, 2.779, 1.497], [3.157, 3.618, 8.232], [2.117, 4.941, 4.719], [8.261, 9.749, 5.467], [4.427, 3.861, 0.282], [0.523, 3.278, 9.948], [6.866, 9.397, 0.7], [10.191, 5.83, 0.874], [1.211, 7.377, 5.403], [2.264, 1.48, 6.864], [9.143, 7.668, 6.951], [8.206, 4.389, 5.771], [7.033, 4.875, 7.82], [5.828, 8.761, 8.451], [10.08, 0.733, 0.167], [4.835, 0.775, 6.72], [1.856, 9.613, 0.3], [7.238, 2.273, 7.082], [3.595, 1.161, 1.248], [9.9, 8.359, 10.285]], "Sc": [[4.503, 7.347, 7.444], [6.519, 9.839, 6.649], [1.308, 3.235, 7.881], [8.993, 5.815, 7.376], [4.613, 1.561, 4.759]], "Si": [[1.254, 3.987, 3.688], [3.406, 0.438, 7.427], [9.207, 6.984, 0.45], [8.556, 1.702, 7.859], [7.898, 0.436, 4.22], [7.386, 8.74, 2.11], [7.377, 3.28, 1.632], [9.617, 2.265, 0.12], [1.744, 5.925, 5.944], [5.778, 8.631, 10.09], [0.417, 9.668, 9.893], [3.65, 4.626, 9.397], [3.306, 0.0, 0.202], [6.922, 3.785, 6.598], [5.311, 7.556, 4.277]], "Ti": [[6.572, 5.589, 9.652], [9.697, 9.353, 6.801], [2.431, 8.781, 5.232]]}}, "run_times": ["a learned potential's quench at 7 K/ps in LAMMPS, 4 melts to a run, 4 runs (399 to 402 atoms): 4,331 to 5,026 s each on 4 vCPUs (AMD EPYC).", "a learned potential's quench of 6 small cells in LAMMPS (79 atoms): 285 s on 4 vCPUs (AMD EPYC).", "r²SCAN relaxation, 6 runs (79 to 81 atoms): 39 to 58 s each on 16 vCPUs (AMD EPYC, Intel Xeon).", "r²SCAN single point, 6 runs (79 to 81 atoms): 6 to 10 s each on 16 vCPUs (AMD EPYC, Intel Xeon).", "HSE06 single point, 6 runs (79 to 81 atoms): 11 to 44 s each on 16 vCPUs (AMD EPYC)."]}